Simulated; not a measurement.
{"title": "Electromigration barriers: the Al antisite with a vacancy in Al3Y", "crystal": {"formula": "Al3Y", "structure": "D019", "space group": "P6_3/mmc (194)", "r²SCAN conventional cell's edges in Å, and its angles": [6.299, 6.299, 4.569, 90.0, 90.0, 120.0]}, "method": "Plane-wave PAW DFT in our DFT code, in a periodic cell of 96 sites, at the perfect crystal's lattice at 0 K, with no spin–orbit coupling or zero-point energy. The learned potential PET-MAD proposed the starting structures, and gives none of the values. Structures and vibrations are r²SCAN's, without spin, with 0.25 eV of Gaussian smearing and k-points about 0.25 Å⁻¹ apart. Energies are single points on an interpolated mesh that is three times as fine, extrapolated from 0.15 eV of smearing to none, each with a search for lower electronic and magnetic states at 0.29 Å⁻¹. PBEsol and RPBE take those structures, scaled to their own volumes of the crystal. The smooth cutoff's middle is 360 eV in r²SCAN and 360 eV in the others. Each energy is corrected to zero pressure, by r²SCAN's stress and bulk modulus.", "lab_check": "This method missed its lab check. The main method differed from the measured values of 12 energies of vacancies' formation and migration by 12% on average; 5 elements' activation energies of self-diffusion by 3% on average; 5 elements' diffusion coefficients at high temperatures by a factor of 6.9 on average (all too low); 7 tracers' activation energies in compounds by 27% on average (5 too high); and 4 tracers' diffusion coefficients in compounds by a factor of 110 on average (all too low). Those are in Al, Co, Cu, Mo, MoSi2, Ni2Si, Ni3Al, NiAl, TiAl and W, and we found no firm value for Ru, Rh or Ir. Only the compounds' tracers were outside our limits. Compounds were taken as exactly stoichiometric, though a slight excess of one element can move their energies by more than these misses.", "our_tests": "In r²SCAN, in five or six crystals of high symmetry, cells of over twice the size moved 24 single defects' formation energies by 2% on average (0.13 eV at most), and 10 vacancies' barriers by 2% (0.08 eV). One of those cells' 9 searches for an interstitial missed its lowest form, by 0.2 eV. Denser k-points moved such energies by under 1% on average, and prefactors by up to threefold. A second search, on another potential, repeated 20 of 20 defects' barriers, and VASP's single points differed on 13 by under 1% on average (0.04 eV at most). A search can still miss a lower form or route. ", "about": "As this defect travels it carries 1 Al atom with it and 2 Y atoms the other way. A migration barrier is the highest saddle of the lowest route found on which the defect advances without end, over the lowest form that has the same atoms, which needn't lie on that route. How much it carries depends on its number too, so the activation energy adds its formation energy, with atoms taken from or given to the bulk. That is an effective energy at 300 °C, with the chemical potentials that the bulk's single defects set at the exact composition. Rates are from classical harmonic transition-state theory, with the forms in equilibrium with each other, and are poor for barriers under about 0.15 eV. All methods use r²SCAN's vibrations of all the free atoms, in which any mode under 1.0 THz counts as that, but for a saddle's unstable one. Diffusion is that of a walk on the listed hops. A hop with no prefactor of its own takes that of r²SCAN's limiting one, and a form with no vibrations of its own takes the entropy of r²SCAN's lowest. The walk's count of parallel paths can be threefold off. The temperatures stand for a working chip, an accelerated test and the hottest step in making its wiring, at zero pressure. The current's force isn't calculated here. Lengths are in Å, volumes in Å³, charges in e and moments in μB. Directions have three indices. Bader charges are rough, and are left out where the program found their basins unstable.", "search": {"about": "The potential tried hops of near atoms of either element into an empty site, and of two in a chain where one alone fell back. The defect had to stay within about 5 Å across, with at most three further misplaced atoms or empty sites. It sought no saddle over 7 eV. r²SCAN screened the likely hops by single points, and refined the lowest routes by climbing-image elastic bands.", "on the potential": {"forms": 99, "elastic bands": 505}, "in r²SCAN": {"single points": 51, "relaxations": 18, "elastic bands": 17}}, "effective formation energy of its lowest form, eV": {"r²SCAN": 3.19, "PBEsol": 3.37, "RPBE": 2.91, "spread": "0.46 eV, or 15% of their mean size"}, "binding energy of form 1 against its parts far apart (Y vacancy and Al on Y's site), in eV, positive if bound": {"r²SCAN": 0.18, "PBEsol": 0.13, "RPBE": 0.14}, "supercell": [[6.2992, -10.9106, 0.0], [-6.2992, -10.9106, 0.0], [0.0, 0.0, -13.7064]], "perfect crystal, in r²SCAN": {"Al": {"mean Bader charge": -0.48, "mean Bader volume": 20.7}, "Y": {"mean Bader charge": 1.43, "mean Bader volume": 16.5}}, "forms, with energies over each method's lowest": [{"form": 1, "energy, eV": {"r²SCAN": 0.0, "PBEsol": 0.0, "RPBE": 0.0}, "in r²SCAN": {"parts": [{"part": "Y vacancy", "neighbours": {"Al": "2 at 2.85, 3 at 2.88, 1 at 2.90, 2 at 2.95, 2 at 3.01, 2 at 3.04"}, "neighbours in the perfect cell": {"Al": "6 at 3.07, 6 at 3.16"}, "neighbours' mean Bader charges": {"Al": -0.27}}, {"part": "Al on Y's site", "neighbours": {"Al": "2 at 2.86, 2 at 2.89, 2 at 2.94, 2 at 2.97, 2 at 3.01, 2 at 3.07"}, "Bader charge": 0.15, "Bader volume": 17.6}], "the parts' distances from each other, from an antisite's lattice site": [4.29], "structure": {"elements, in order": "Al73Y22", "positions": [[0.0758, -9.0552, -5.7688], [1.5791, -6.4508, -5.7689], [-1.6024, -6.3503, -5.7619], [3.0847, -9.0562, -5.7319], [1.5293, -9.9061, -7.9778], [4.7373, -10.0106, -7.9666], [0.0012, -9.3924, -1.1501], [1.834, -6.2176, -1.1501], [-1.8281, -6.22, -1.1334], [3.1336, -7.2475, -3.4803], [1.5432, -10.003, -3.4803], [4.7209, -10.0011, -3.4663], [0.0121, -9.1215, -10.2139], [1.6048, -6.3626, -10.2139], [-1.5848, -6.3605, -10.2169], [3.1405, -6.9551, -12.5507], [1.2931, -10.1552, -12.5507], [4.9925, -10.1578, -12.5751], [3.2049, -14.8276, -5.7293], [4.7705, -11.6217, -5.7197], [1.504, -11.5718, -5.7324], [-0.0667, -1.5368, -7.9773], [-1.6383, -4.7517, -7.9857], [1.6349, -4.8143, -7.9749], [3.1354, -14.7785, -1.1324], [4.9177, -11.6981, -1.1495], [1.3699, -11.721, -1.1446], [-0.0688, -1.5238, -3.4321], [-1.786, -4.6816, -3.4415], [1.7873, -4.7438, -3.4539], [3.214, -14.8444, -10.2693], [4.93, -11.692, -10.2704], [1.3577, -11.6348, -10.2605], [0.0231, -1.5986, -12.5754], [-1.7704, -4.6771, -12.5515], [1.7744, -4.6398, -12.5576], [-3.2035, -14.9357, -5.7334], [-1.2664, -11.5811, -5.7334], [-5.0499, -11.6335, -5.7166], [0.0489, -12.3692, -7.977], [-1.8633, -15.6807, -7.9771], [1.8745, -15.6316, -7.9919], [-3.1335, -14.7582, -1.1637], [-1.3855, -11.7306, -1.1638], [-4.9147, -11.7115, -1.1639], [0.0566, -12.4503, -3.4661], [-1.7893, -15.6471, -3.4661], [1.7845, -15.5795, -3.451], [-3.2062, -14.8312, -10.2383], [-1.3584, -11.6311, -10.2382], [-4.9353, -11.6996, -10.2528], [-0.0269, -12.5246, -12.5455], [-1.7668, -15.5378, -12.5455], [1.7737, -15.5732, -12.545], [-0.1499, -20.1446, -5.7197], [1.8434, -17.1855, -5.7293], [-1.8267, -17.3394, -5.7324], [-3.005, -7.1186, -7.9857], [-5.0031, -10.0868, -7.9773], [-1.3136, -9.9215, -7.9749], [-0.0102, -20.2333, -1.1496], [1.7662, -17.1499, -1.1325], [-1.7643, -17.1492, -1.1446], [-3.1394, -7.0257, -3.4415], [-5.0154, -10.0915, -3.4321], [-1.2984, -10.0888, -3.4539], [-0.0093, -20.2471, -10.2704], [1.8625, -17.1851, -10.2693], [-1.8451, -17.1817, -10.2605], [-3.1355, -7.0413, -12.5515], [-4.9047, -10.1336, -12.5754], [-1.395, -10.1296, -12.5576], [3.0429, -7.2839, -7.9779], [-0.0225, -7.2623, -3.2965], [3.1317, -9.0833, -1.0007], [0.017, -7.2851, -12.6695], [3.1715, -9.1063, -10.4436], [3.1384, -12.78, -8.0375], [-0.0014, -3.5878, -5.672], [3.1423, -12.7718, -3.4125], [0.0004, -3.648, -1.1718], [3.1452, -12.7226, -12.5372], [0.0035, -3.6015, -10.285], [-3.1503, -12.7301, -7.9312], [0.0023, -14.5503, -5.7664], [-3.1505, -12.7299, -3.5285], [0.0004, -14.5492, -1.178], [-3.1477, -12.7316, -12.525], [0.0014, -14.5498, -10.1917], [0.0365, -18.1516, -8.0373], [-3.1941, -9.1181, -5.672], [0.0316, -18.1591, -3.4127], [-3.1411, -9.0894, -1.1718], [-0.0093, -18.1861, -12.5372], [-3.1798, -9.1154, -10.285]]}}}, {"form": 2, "energy, eV": {"r²SCAN": 0.12, "PBEsol": 0.1, "RPBE": 0.1}, "in r²SCAN": {"parts": ["Y vacancy", "Al on Y's site"], "the parts' distances from each other, from an antisite's lattice site": [4.57]}}, {"form": 3, "energy, eV": {"r²SCAN": 2.24, "PBEsol": 2.02, "RPBE": 1.95}, "in r²SCAN": {"parts": ["Y vacancy", "Al on Y's site", "Al on Y's site", "Y on Al's site"], "the parts' distances from each other, from an antisite's lattice site": [4.29, 4.57, 3.07, 4.29, 3.16, 3.07], "other atoms far off any site, with that distance": [["Y", 0.84], ["Al", 0.65]]}}, {"form": 4, "energy, eV": {"r²SCAN": 2.39, "PBEsol": 2.17, "RPBE": 2.08}, "in r²SCAN": {"parts": ["Y vacancy", "Al on Y's site", "Al on Y's site", "Y on Al's site"], "the parts' distances from each other, from an antisite's lattice site": [4.29, 4.29, 3.16, 4.57, 3.07, 3.07], "other atoms far off any site, with that distance": [["Y", 0.8], ["Al", 0.74], ["Al", 0.74]]}}, {"form": 5, "energy, eV": {"r²SCAN": 2.43, "PBEsol": 2.21, "RPBE": 2.12}, "in r²SCAN": {"parts": ["Al vacancy", "Al on Y's site", "Al on Y's site", "Al on Y's site", "Y on Al's site"], "the parts' distances from each other, from an antisite's lattice site": [3.07, 3.16, 3.07, 3.56, 4.29, 4.57, 3.07, 4.29, 3.16, 3.07], "other atoms far off any site, with that distance": [["Y", 1.26], ["Al", 0.66], ["Al", 0.66]]}}, {"form": 6, "energy, eV": {"r²SCAN": 2.44, "PBEsol": 2.21, "RPBE": 2.12}, "in r²SCAN": {"parts": ["Y vacancy", "Al on Y's site", "Al on Y's site", "Y on Al's site"], "the parts' distances from each other, from an antisite's lattice site": [4.29, 4.29, 3.07, 4.57, 3.16, 5.55], "other atoms far off any site, with that distance": [["Y", 1.08], ["Al", 0.87], ["Al", 0.63]]}}, {"form": 7, "energy, eV": {"r²SCAN": 2.6, "PBEsol": 2.3, "RPBE": 2.23}, "in r²SCAN": {"parts": ["Al vacancy", "Al on Y's site", "Al on Y's site", "Al on Y's site", "Y on Al's site"], "the parts' distances from each other, from an antisite's lattice site": [5.55, 3.07, 3.16, 2.78, 4.29, 4.57, 3.07, 4.29, 3.16, 3.07], "other atoms far off any site, with that distance": [["Y", 1.12], ["Al", 0.74]]}}, {"form": 8, "energy, eV": {"r²SCAN": 2.61, "PBEsol": 2.37, "RPBE": 2.28}, "in r²SCAN": {"parts": ["Y vacancy", "Al on Y's site", "Al on Y's site", "Y on Al's site"], "the parts' distances from each other, from an antisite's lattice site": [4.29, 4.57, 5.55, 4.29, 3.07, 3.16], "other atoms far off any site, with that distance": [["Y", 0.84], ["Al", 0.82], ["Al", 0.76]]}}, {"form": 9, "energy, eV": {"r²SCAN": 2.83, "PBEsol": 2.5, "RPBE": 2.42}, "in r²SCAN": {"parts": ["Al vacancy", "Al on Y's site", "Al on Y's site", "Al on Y's site", "Y on Al's site"], "the parts' distances from each other, from an antisite's lattice site": [3.16, 3.07, 3.07, 2.78, 4.29, 4.29, 3.07, 4.57, 3.16, 5.55], "other atoms far off any site, with that distance": [["Y", 1.02], ["Al", 0.73], ["Al", 0.73]]}}, {"form": 10, "energy, eV": {"r²SCAN": 3.09, "PBEsol": 2.77, "RPBE": 2.69}, "in r²SCAN": {"parts": ["Al vacancy", "Al on Y's site", "Al on Y's site", "Al on Y's site", "Y on Al's site"], "the parts' distances from each other, from an antisite's lattice site": [5.17, 3.16, 5.17, 5.47, 4.29, 4.57, 3.07, 4.29, 3.16, 3.07], "other atoms far off any site, with that distance": [["Y", 0.99], ["Al", 0.87], ["Al", 0.87], ["Al", 0.75]]}}], "hops, with energies likewise": [{"hop": 1, "from form": 1, "to form": 1, "moves": ["Al goes 2.98 Å along about ⟨100⟩, from Al's site to Y's site", "Al goes 2.98 Å along about ⟨010⟩, from Y's site to Al's site", "Al goes 2.77 Å, from Al's site to Al's site"], "saddle, eV": {"r²SCAN": 1.83, "PBEsol": 1.65, "RPBE": 1.59}}, {"hop": 2, "from form": 2, "to form": 2, "moves": ["Al goes 2.74 Å along about ⟨010⟩, from Al's site to Al's site", "Al goes 2.74 Å along about ⟨010⟩, from Al's site to Al's site"], "saddle, eV": {"r²SCAN": 1.92, "PBEsol": 1.74, "RPBE": 1.68}}, {"hop": 3, "from form": 3, "to form": 1, "moves": ["Al goes 3.26 Å along about ⟨010⟩, from Y's site to Al's site", "Y goes 2.63 Å, from Al's site to Y's site"], "saddle, eV": {"r²SCAN": 2.43, "PBEsol": 2.16, "RPBE": 2.1}}, {"hop": 4, "from form": 6, "to form": 2, "moves": ["Al goes 3.3 Å along about ⟨100⟩, from Y's site to Al's site", "Y goes 2.09 Å, from off the sites to Y's site"], "saddle, eV": {"r²SCAN": 2.48, "PBEsol": 2.23, "RPBE": 2.15}}, {"hop": 5, "from form": 9, "to form": 7, "moves": ["Al goes 1.24 Å", "Y goes 1.09 Å along about ⟨1-12⟩"], "saddle, eV": {"r²SCAN": 2.83, "PBEsol": 2.48, "RPBE": 2.41}}, {"hop": 6, "from form": 8, "to form": 7, "moves": ["Al goes 2.23 Å along about ⟨112⟩, from Al's site to Y's site", "Y goes 1.43 Å along about ⟨-112⟩, from Al's site to off the sites"], "saddle, eV": {"r²SCAN": 2.87, "PBEsol": 2.56, "RPBE": 2.47}}, {"hop": 7, "from form": 8, "to form": 9, "moves": ["Al goes 2.19 Å, from Al's site to Y's site"], "saddle, eV": {"r²SCAN": 2.93, "PBEsol": 2.59, "RPBE": 2.5}}, {"hop": 8, "from form": 7, "to form": 4, "moves": ["Al goes 3.29 Å along about ⟨212⟩, from Y's site to Al's site"], "saddle, eV": {"r²SCAN": 3.0, "PBEsol": 2.72, "RPBE": 2.62}}, {"hop": 9, "from form": 4, "to form": 10, "moves": ["Al goes 2.38 Å, from Al's site to Y's site"], "saddle, eV": {"r²SCAN": 3.13, "PBEsol": 2.83, "RPBE": 2.72}}, {"hop": 10, "from form": 10, "to form": 5, "moves": ["Al goes 2.28 Å, from Al's site to Al's site"], "saddle, eV": {"r²SCAN": 3.13, "PBEsol": 2.83, "RPBE": 2.73}}, {"hop": 11, "from form": 4, "to form": 3, "moves": ["Al goes 3.02 Å along about ⟨2-10⟩, from Y's site to Al's site", "Al goes 2.81 Å, from Al's site to Y's site"], "saddle, eV": {"r²SCAN": 3.21, "PBEsol": 2.9, "RPBE": 2.79}, "r²SCAN Vineyard prefactor from form 1, THz": 580.0}, {"hop": 12, "from form": 5, "to form": 3, "moves": ["Al goes 2.66 Å, from Al's site to Al's site", "Al goes 2.59 Å, from Y's site to Al's site"], "saddle, eV": {"r²SCAN": 3.22, "PBEsol": 2.9, "RPBE": 2.79}, "r²SCAN Vineyard prefactor from form 1, THz": 5800.0, "note": "To within 0.15 Å, its saddle is also that of hop 13, and they share its rate in the diffusion."}, {"hop": 13, "from form": 5, "to form": 3, "moves": ["Al goes 3.62 Å, from Y's site to Al's site", "Al goes 2.52 Å, from Al's site to Al's site", "Y goes 1.5 Å, from off the sites to Al's site", "Al goes 1.13 Å"], "saddle, eV": {"r²SCAN": 3.22, "PBEsol": 2.9, "RPBE": 2.79}, "r²SCAN Vineyard prefactor from form 1, THz": 5800.0, "note": "To within 0.15 Å, its saddle is also that of hop 12, and they share its rate in the diffusion."}, {"hop": 14, "from form": 8, "to form": 6, "moves": ["Al goes 3.09 Å, from Al's site to Y's site", "Al goes 2.58 Å along about ⟨012⟩, from Y's site to Al's site"], "saddle, eV": {"r²SCAN": 3.32, "PBEsol": 3.05, "RPBE": 2.91}, "r²SCAN Vineyard prefactor from form 1, THz": 1100.0}], "directions": {"in the basal plane": {"the hops in one period of r²SCAN's route, each in some orientation and sense": [14, 4, 4, 14, 6, 8, 11, 3, 1, 3, 11, 8, 6, 14, 4, 4, 14, 6, 8, 11, 3, 1, 3, 11, 8, 6], "limiting hop": {"r²SCAN": 14, "PBEsol": 14, "RPBE": 14}, "migration barrier, eV": {"r²SCAN": 3.32, "PBEsol": 3.05, "RPBE": 2.91, "spread": "0.41 eV, or 13% of their mean size"}, "activation energy, with its formation, eV": {"r²SCAN": 6.51, "PBEsol": 6.42, "RPBE": 5.82, "spread": "0.69 eV, or 11% of their mean size"}, "r²SCAN migration volume": 8.3, "rates": {"r²SCAN unstable mode, i THz": 1.7, "r²SCAN Vineyard prefactor from form 1, in the fixed cell, THz": 1100.0, "prefactor with thermal expansion, as used, THz": 7600.0, "log10 of the passages over one such saddle each way, per second, over the number of defects in the lowest form": {"100 °C": {"r²SCAN": -29.0, "PBEsol": -25.4, "RPBE": -23.4, "spread": 5.6}, "300 °C": {"r²SCAN": -13.3, "PBEsol": -11.0, "RPBE": -9.7, "spread": 3.6}, "400 °C": {"r²SCAN": -9.0, "PBEsol": -7.0, "RPBE": -5.9, "spread": 3.1}}}, "log10 of the defect's own diffusion coefficient at 300 °C, in cm²/s": {"r²SCAN": -28.8, "PBEsol": -26.5, "RPBE": -25.2}, "limiting saddle, in r²SCAN": {"moving atoms": [{"element": "Al", "off the straight line": 0.65, "neighbours": {"Al": "3 at 2.63, 1 at 2.77, 1 at 2.83, 1 at 2.88, 1 at 3.09", "Y": "1 at 3.13"}, "Bader charge": -0.52, "Bader volume": 23.0}, {"element": "Al", "off the straight line": 0.24, "neighbours": {"Al": "2 at 2.65, 1 at 2.77, 1 at 2.80, 1 at 2.88, 1 at 3.02, 1 at 3.25", "Y": "1 at 3.12"}, "Bader charge": -0.04, "Bader volume": 19.9}], "structure": {"elements, in order": "Al73Y22", "positions": [[-0.2878, -8.5177, -5.3566], [1.6541, -6.4113, -5.7931], [-1.6989, -6.2613, -5.673], [3.206, -7.0774, -8.0103], [3.588, -8.6025, -5.0163], [4.7714, -10.0047, -7.9753], [0.0191, -9.1301, -1.2707], [1.7054, -6.1994, -1.1585], [-1.608, -6.3569, -1.2283], [1.5934, -7.5461, -3.4112], [1.5165, -10.1551, -3.7623], [4.9296, -10.1822, -3.3738], [0.0724, -9.0191, -10.1007], [1.6669, -6.3154, -10.213], [-1.6199, -6.367, -10.2235], [3.1406, -6.9535, -12.6001], [1.3447, -10.0458, -12.5845], [4.9552, -10.1064, -12.5922], [3.1575, -14.7571, -5.6857], [4.6724, -11.587, -5.7216], [1.6124, -12.0588, -5.6688], [-0.0627, -1.5058, -8.0013], [-1.751, -4.7075, -7.9945], [1.7455, -4.6769, -8.0062], [3.1983, -14.8674, -1.1131], [4.9636, -11.704, -1.1024], [1.3569, -11.5895, -1.1729], [-0.0156, -1.6027, -3.4359], [-1.6651, -4.7175, -3.4281], [1.6103, -4.7188, -3.4591], [3.1967, -14.8587, -10.2974], [4.9404, -11.6586, -10.2986], [1.4039, -11.5023, -10.1925], [0.0311, -1.5625, -12.5531], [-1.7576, -4.7083, -12.5615], [1.7841, -4.6164, -12.553], [-3.2439, -14.8835, -5.692], [-1.0781, -11.3784, -5.7413], [-5.0683, -11.659, -5.7113], [0.1159, -12.2945, -7.9571], [-1.8103, -15.5987, -7.9873], [1.8249, -15.6092, -7.9971], [-3.1823, -14.7174, -1.1753], [-1.3596, -11.6287, -1.1628], [-4.8888, -11.7155, -1.1473], [0.0367, -12.4549, -3.4435], [-1.8563, -15.6108, -3.4146], [1.8139, -15.6065, -3.3977], [-3.1656, -14.7351, -10.2606], [-1.3382, -11.5663, -10.2317], [-4.9074, -11.6928, -10.2644], [0.0154, -12.3955, -12.53], [-1.7855, -15.5168, -12.5773], [1.7916, -15.59, -12.5518], [-0.0843, -20.1929, -5.7087], [1.821, -17.1649, -5.6918], [-1.7689, -17.1317, -5.7032], [-3.0763, -7.1082, -7.9797], [-5.0137, -10.0711, -7.9922], [-1.3337, -9.8518, -7.9564], [0.0155, -20.2315, -1.1381], [1.8173, -17.1879, -1.1396], [-1.8201, -17.1075, -1.1687], [-3.0629, -7.0835, -3.4085], [-4.9608, -10.1269, -3.4152], [-1.3739, -10.0198, -3.4033], [0.0011, -20.2142, -10.2849], [1.8289, -17.1894, -10.2811], [-1.7913, -17.1055, -10.294], [-3.1159, -7.0461, -12.5709], [-4.9167, -10.114, -12.5615], [-1.3343, -10.0467, -12.5416], [-0.0407, -6.99, -7.8862], [1.7095, -9.5835, -7.3081], [3.1646, -9.0493, -1.1632], [0.0287, -7.2412, -12.5808], [3.2231, -9.016, -10.427], [3.1981, -12.827, -8.1014], [-0.0398, -3.5551, -5.7701], [3.1927, -12.8232, -3.2805], [-0.0168, -3.6016, -1.0989], [3.1413, -12.7175, -12.5564], [-0.0023, -3.6089, -10.2845], [-3.133, -12.6746, -7.9068], [-0.0299, -14.5862, -5.7018], [-3.1307, -12.6917, -3.5357], [0.0223, -14.4897, -1.1465], [-3.1075, -12.6706, -12.55], [0.0197, -14.4756, -10.2382], [0.0481, -18.13, -8.0201], [-3.2788, -9.1106, -5.6847], [-0.0127, -18.1748, -3.4198], [-3.1621, -9.1068, -1.1245], [-0.0141, -18.1659, -12.5782], [-3.1852, -9.1016, -10.2876]]}}}, "along c": {"the hops in one period of r²SCAN's route, each in some orientation and sense": [11, 3, 1, 3, 11, 11, 3, 1, 3, 11], "limiting hop": {"r²SCAN": 11, "PBEsol": 11, "RPBE": 12}, "migration barrier, eV": {"r²SCAN": 3.21, "PBEsol": 2.9, "RPBE": 2.79, "spread": "0.42 eV, or 14% of their mean size"}, "activation energy, with its formation, eV": {"r²SCAN": 6.4, "PBEsol": 6.27, "RPBE": 5.7, "spread": "0.70 eV, or 11% of their mean size"}, "r²SCAN migration volume": 10.4, "rates": {"r²SCAN unstable mode, i THz": 2.0, "r²SCAN Vineyard prefactor from form 1, in the fixed cell, THz": 580.0, "prefactor with thermal expansion, as used, THz": 6900.0, "prefactor in a method with another limiting hop or lowest form, from r²SCAN's vibrations of those, with thermal expansion, as used, THz": {"RPBE": 22000.0}, "log10 of the passages over one such saddle each way, per second, over the number of defects in the lowest form": {"100 °C": {"r²SCAN": -27.5, "PBEsol": -23.3}, "300 °C": {"r²SCAN": -12.4, "PBEsol": -9.7}, "400 °C": {"PBEsol": -5.9}}}, "log10 of the defect's own diffusion coefficient at 300 °C, in cm²/s": {"r²SCAN": -27.4, "PBEsol": -24.7}, "doubts": ["Some of these results are doubtful; see the notes after them."], "limiting saddle, in r²SCAN": {"moving atoms": [{"element": "Al", "off the straight line": 0.7, "neighbours": {"Al": "1 at 2.60, 1 at 2.69, 1 at 2.79, 1 at 2.83, 1 at 2.87, 1 at 2.95, 1 at 3.32", "Y": "1 at 2.98"}, "Bader charge": -0.36, "Bader volume": 22.2}, {"element": "Al", "off the straight line": 0.14, "neighbours": {"Al": "1 at 2.67, 1 at 2.69, 1 at 2.79, 1 at 2.83, 1 at 2.86, 1 at 3.07, 1 at 3.22", "Y": "1 at 3.24, 1 at 3.39"}, "Bader charge": -0.01, "Bader volume": 21.0}], "structure": {"elements, in order": "Al73Y22", "positions": [[0.0683, -6.4491, -3.4993], [1.7731, -6.1333, -5.7968], [-1.6741, -6.3351, -5.7266], [3.3491, -8.3456, -6.6778], [1.6009, -10.1197, -7.9272], [4.818, -10.1684, -8.0006], [0.0606, -9.0583, -1.353], [1.7432, -6.31, -1.2623], [-1.6954, -6.3689, -1.2267], [3.0086, -7.3744, -3.6275], [1.7175, -10.1251, -3.3792], [4.7167, -10.046, -3.4624], [0.0228, -9.1202, -10.2385], [1.7289, -6.195, -10.2889], [-1.597, -6.384, -10.198], [3.1386, -6.9423, -12.5594], [1.3361, -10.0588, -12.5504], [4.9573, -10.1431, -12.5414], [3.1826, -14.8281, -5.7331], [4.7268, -11.6882, -5.6992], [1.5822, -11.6062, -5.6713], [-0.0437, -1.6181, -7.9779], [-1.6461, -4.7556, -7.985], [1.6404, -4.5906, -8.0263], [3.1473, -14.8561, -1.1175], [4.9235, -11.7057, -1.1272], [1.3816, -11.6261, -1.1407], [-0.065, -1.5256, -3.4172], [-1.9014, -4.6665, -3.4316], [1.9258, -4.5743, -3.4452], [3.2032, -14.878, -10.2839], [4.9177, -11.7205, -10.293], [1.3945, -11.5993, -10.2569], [0.015, -1.5977, -12.5855], [-1.7644, -4.727, -12.5848], [1.7668, -4.6177, -12.598], [-3.1497, -14.7546, -5.7646], [-1.2088, -11.4737, -5.7094], [-5.0517, -11.6732, -5.7016], [0.0451, -12.3688, -7.9696], [-1.8268, -15.5813, -8.0044], [1.8355, -15.6394, -8.0068], [-3.138, -14.762, -1.1526], [-1.3237, -11.6087, -1.1757], [-4.9266, -11.7123, -1.1465], [0.0647, -12.435, -3.4505], [-1.711, -15.5896, -3.453], [1.7195, -15.6165, -3.4215], [-3.1814, -14.7229, -10.2546], [-1.3212, -11.5683, -10.2213], [-4.9392, -11.7104, -10.2742], [0.0003, -12.4125, -12.555], [-1.7912, -15.5376, -12.5418], [1.7902, -15.6185, -12.5507], [-0.2036, -20.2201, -5.7002], [1.8005, -17.1916, -5.7143], [-1.7279, -17.0952, -5.7026], [-3.0339, -7.1353, -7.9815], [-5.0383, -10.122, -7.9832], [-1.2579, -9.8334, -7.9447], [-0.0183, -20.2553, -1.1365], [1.797, -17.2028, -1.1447], [-1.8186, -17.1478, -1.1838], [-3.1024, -7.1219, -3.4507], [-5.0259, -10.1082, -3.4169], [-1.3692, -10.0306, -3.4105], [-0.0195, -20.2478, -10.2767], [1.8324, -17.211, -10.2674], [-1.821, -17.1037, -10.2587], [-3.1261, -7.0703, -12.5541], [-4.9323, -10.1288, -12.5608], [-1.3454, -10.0518, -12.5752], [1.0817, -7.488, -8.1328], [0.3499, -8.683, -5.508], [3.2061, -9.0603, -0.9971], [0.0354, -7.2431, -12.6223], [3.1754, -9.0178, -10.3302], [3.1535, -12.8475, -8.0622], [-0.0297, -3.5756, -5.6228], [3.1609, -12.8399, -3.3452], [-0.0098, -3.6787, -1.2104], [3.1367, -12.747, -12.5574], [-0.0314, -3.6099, -10.338], [-3.1173, -12.6323, -7.9428], [0.0425, -14.4845, -5.7628], [-3.1194, -12.6801, -3.4746], [0.0113, -14.524, -1.112], [-3.1157, -12.6803, -12.5614], [0.035, -14.49, -10.2569], [-0.0221, -18.1796, -8.006], [-3.3073, -9.1481, -5.7061], [-0.0014, -18.191, -3.4064], [-3.1913, -9.1177, -1.126], [-0.0275, -18.1815, -12.5578], [-3.1864, -9.1305, -10.2773]]}}, "notes_on_the_results": {"doubts": ["Hop 12's Vineyard prefactor from form 1 is 5800 THz, about a hundredfold or more from our hops' median. With thermal expansion, as used, that hop's prefactor from that form is 22000 THz. We haven't tested whether the harmonic approximation holds there, so the rates or diffusion that rest on it, in RPBE, may be far off."]}}}, "for reference, copper's vacancy, calculated alike": {"migration barrier, eV": {"r²SCAN": 0.81, "PBEsol": 0.82, "RPBE": 0.69}, "activation energy, with its formation, eV": {"r²SCAN": 1.96, "PBEsol": 2.07, "RPBE": 1.68}}, "doubts": ["Some of these results are doubtful; see the notes after them."], "notes_on_the_results": {"doubts": ["The potential's search left paths untried or unsettled that might be lower."]}, "run_times": ["r²SCAN relaxation of the crystal, and its stresses in each functional, in our DFT code (8 atoms): 59 s on 16 vCPUs (AMD EPYC).", "r²SCAN relaxation in our DFT code (96 atoms): 11 s on 16 vCPUs (AMD EPYC).", "r²SCAN single point, with a search for lower electronic states, in our DFT code (96 atoms): 226 s on 16 vCPUs (AMD EPYC).", "PBEsol single point, with a search for lower electronic states, in our DFT code, 25 runs (95 to 96 atoms): 11 to 22 s each on one H200.", "RPBE single point, with a search for lower electronic states, in our DFT code, 25 runs (95 to 96 atoms): 11 to 20 s each on one H200.", "r²SCAN vibrations in our DFT code, 5 runs (95 to 96 atoms): 9 to 278 s each on one H200.", "search for forms and paths on a learned potential (95 atoms): 2,961 s on 16 vCPUs (AMD EPYC).", "r²SCAN single points on proposed structures in our DFT code, 9 runs (95 atoms): 8 to 14 s each on one H200.", "r²SCAN relaxation in our DFT code, 18 runs (95 atoms): 7 to 14 s each on one H200.", "r²SCAN climbing-image elastic band in our DFT code, 17 runs (95 atoms): 12 to 28 s each on one H200.", "r²SCAN single point, with a search for lower electronic states, in our DFT code, 24 runs (95 atoms): 14 to 26 s each on one H200.", "r²SCAN vibrations, for some of the atoms, in our DFT code, 12 runs (95 atoms): 1,004 to 6,417 s each on 16 vCPUs (AMD EPYC, Intel Xeon)."]}